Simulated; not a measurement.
{"material": "F-43m CdS(110) on P2₁/c La₂SiO₅(10-1)", "family": "junctions of semiconductors and insulators", "design": {"substrate": "La2SiO5", "film": "CdS F-43m", "fit": 1}, "method": "One abrupt interface between two stoichiometric slabs in vacuum, at 0 K, with the film strained to the substrate. Indices are on the axes of each space group's standard setting. Each crystal was relaxed beforehand in r²SCAN+rVV10 in VASP. The learned potential PET-MAD ranked its faces and endings, and with D3 chose the arrangement, and but for magnetic metals and some other magnets set the film's thinning and inner displacements and each slab's far face, which DFT holds as they are. r²SCAN+rVV10 in our DFT code (PAW, 480 eV, dipole correction) relaxed up to 6 Å on each side of the interface, and the same atoms of each slab alone, for up to three pairs of endings. The values are those of the pair with the highest work of separation less the cost of its two cuts, which is the potential's less what the bare slabs gain in DFT. Band edges are those of the unstrained bulk crystals in HSE06, plus any spin–orbit shift from r²SCAN in VASP, lined up by the atoms' potentials in each slab's middle, and followed to the interface along any field there.", "check_against_measurements": {"summary": "The valence offsets were compared with published measurements on 103 pairs, whatever face was measured, and the conduction offsets on 40, many of them derived from measured gaps. They were 0.91 and 0.93 eV off (root mean square). Half of the valence offsets were within 0.38 eV, but 19 missed by over 1 eV, and the worst by 3.9 eV. Sorted afterwards, those with a face that is said to be made neutral by a partly filled plane, or with a warning of a field, did no better than predicting no change, and those with a gap of over 6 eV were about 1.2 eV off. The work and the dipole are unchecked. About a fifth of the library was added after this comparison: most of its magnets, ordered alloys and semimetals, every crystal of over 24 atoms, and those with Pr, Nd or a noble gas.", "properties": {"valence offset": {"bar": "missed, with a mean error in a change of 0.92 eV, against a bar of 0.35 and 1.76 for predicting no change", "least_change_taken_as_resolved": "0.95 eV"}, "conduction offset": {"bar": "missed, with a mean error in a change of 0.70 eV, against a bar of 0.35 and 1.42 for predicting no change", "least_change_taken_as_resolved": "0.95 eV"}}}, "known_limit": "Our DFT code often warns that a k-mesh, which is shifted off Γ, lacks the crystal's symmetry. For 107 bulk crystals with that warning, the HSE06 gaps were within 0.1 eV of VASP's. Its effect on the slabs is untested.", "warnings": ["Only those faces of La₂SiO₅ that have small cells were tried, so it may have one of lower energy.", "Nothing tests how far the two crystals would react in time, or whether this interface could be grown. Other faces, endings or oxygen contents can give very different values."], "substrate": {"formula": "La2SiO5", "space_group": "P2_1/c", "lattice_lengths_A": [9.279, 7.502, 7.012], "face": "(10-1)", "cells_in_the_ending": 1, "outer_planes_before_relaxing": "O₂, O₃ at 0.4 Å, La₂Si at 1.0 Å, La₂Si at 1.3 Å", "on_the_relaxed_bare_face": "each element's outermost atom lies at a depth of 0.0 Å for O, 0.9 Å for La and 1.0 Å for Si", "hse06_gap_eV": 6.24, "r2scan_rvv10_gap_without_spin_orbit_coupling_eV": 5.07, "spin_orbit_coupling_included": true, "bare_ionisation_energy_eV": 6.97, "bare_electron_affinity_eV": 0.72}, "film": {"formula": "CdS", "space_group": "F-43m", "lattice_lengths_A": [5.862, 5.862, 5.862], "face": "(110)", "cells_in_the_ending": 1, "outer_planes_before_relaxing": "CdS, CdS at 2.1 Å", "on_the_relaxed_bare_face": "each element's outermost atom lies at a depth of 0.0 Å for S and 0.7 Å for Cd", "note": "The lattice lengths are the unstrained crystal's, and the bare levels the strained film's.", "hse06_gap_eV": 2.11, "r2scan_rvv10_gap_without_spin_orbit_coupling_eV": 1.5, "spin_orbit_coupling_included": true, "bare_ionisation_energy_eV": 6.69, "bare_electron_affinity_eV": 4.58}, "fit": "3 cells of CdS(110) on 1 of La₂SiO₅(10-1), with [1-1-2] along [010], in 72.6 Å² and 162 atoms; the film is strained by +4.5% and −4.7% in the plane and −0.3% along its normal", "values": {"valence_offset_eV": 1.49, "conduction_offset_eV": -2.65, "work_of_separation_J_per_m2": 0.83, "shortest_distance_across_A": 2.28, "interface_dipole_eV": 1.21, "alignment": "straddling (type I), with the lower conduction edge in CdS and the higher valence edge in CdS"}, "standard_errors": {}, "definitions": {"valence_offset_eV": "The film's valence edge less the substrate's.", "conduction_offset_eV": "The film's conduction edge less the substrate's.", "work_of_separation_J_per_m2": "The energy to part the interface into two relaxed slabs, with the film still strained.", "shortest_distance_across_A": "The shortest distance between an atom of the substrate and one of the film.", "interface_dipole_eV": "How far joining raises the film's levels against the substrate's, from where a common vacuum level puts them."}, "search": ["the learned potential PET-MAD, with D3's dispersion, relaxed 32 placings, and has a work of separation of 0.86 J/m² for this one", "La₂SiO₅ ends, before relaxing and in one cell of its face, in O₂, O₃ at 0.4 Å, La₂Si at 1.0 Å, La₂Si at 1.3 Å", "CdS ends, before relaxing and in one cell of its face, in CdS, CdS at 2.1 Å"], "other_endings": [], "bonding": "shortest distance across 2.28 Å (Cd–O, the film's atom first); contacts within 1.17 times their covalent radii and 0.7 Å of both atoms' shortest: Cd–O 4.1 per nm² at 2.28 Å, S–La 4.1 per nm² at 2.97–3.07 Å", "structure": {"cell_A": [[7.502, 0.0, 0.0], [0.0, 9.682, 0.0], [0.0, 0.0, 53.76]], "symbols": "O O O O O La La Si Si La La O O O O O O O O O O La La Si Si La La O O O O O O O O O O La La Si Si La La O O O O O O O O O O La La Si Si La La O O O O O O O O O O La La Si Si La La O O O O O O O O O O La La Si Si La La O O O O O Cd S Cd S Cd S Cd S Cd S Cd S Cd S Cd S Cd S Cd S Cd S Cd S Cd S Cd S Cd S Cd S Cd S Cd S Cd S Cd S Cd S Cd S Cd S Cd S Cd S Cd S Cd S Cd S Cd S Cd S Cd S Cd S Cd S", "substrate_atoms": 96, "positions_from_the_learned_potential_A": [[0.63, 5.78, 6.57], [3.93, 2.33, 6.84], [2.77, 9.48, 7.0], [5.67, 4.46, 7.12], [6.58, 9.47, 7.22], [2.7, 4.43, 7.41], [0.91, 8.07, 7.49], [6.99, 5.23, 7.61], [3.11, 1.22, 7.7], [4.74, 8.19, 7.9], [6.19, 2.09, 7.89], [2.89, 6.65, 8.19], [1.83, 2.0, 8.31], [6.57, 6.59, 8.46], [0.35, 4.16, 8.52], [4.26, 0.77, 8.82], [3.22, 4.27, 9.69], [7.19, 0.87, 9.99], [0.99, 8.15, 9.99], [5.61, 2.99, 10.16], [4.7, 7.98, 10.25], [1.1, 2.95, 10.5], [2.81, 6.58, 10.63], [4.33, 3.73, 10.78], [0.56, 9.49, 10.85], [6.57, 6.62, 10.99], [4.9, 0.58, 11.13], [0.97, 5.25, 11.4], [1.84, 0.55, 11.49], [4.74, 5.08, 11.62], [3.47, 2.67, 11.68], [6.97, 8.92, 11.94], [0.53, 2.81, 12.88], [4.03, 9.06, 13.14], [2.76, 6.65, 13.21], [5.65, 1.49, 13.35], [6.55, 6.49, 13.43], [2.6, 1.5, 13.72], [0.94, 5.1, 13.83], [6.92, 2.26, 13.96], [3.17, 8.0, 14.05], [4.69, 5.16, 14.18], [6.35, 8.77, 14.29], [2.8, 3.77, 14.58], [1.89, 8.77, 14.66], [6.51, 3.61, 14.8], [0.28, 1.21, 14.87], [4.28, 7.45, 15.13], [3.22, 1.35, 16.07], [7.22, 7.59, 16.32], [0.99, 5.19, 16.39], [5.61, 0.03, 16.53], [4.7, 5.03, 16.61], [1.15, 0.03, 16.9], [2.82, 3.64, 17.01], [4.34, 0.79, 17.15], [0.58, 6.54, 17.23], [6.57, 3.7, 17.37], [4.91, 7.3, 17.48], [0.95, 2.31, 17.77], [1.86, 7.31, 17.85], [4.74, 2.14, 17.98], [3.47, 9.42, 18.05], [6.97, 5.98, 18.31], [0.53, 9.56, 19.25], [4.02, 6.12, 19.48], [2.78, 3.71, 19.57], [5.67, 8.24, 19.72], [6.56, 3.55, 19.79], [2.59, 8.22, 20.09], [0.94, 2.17, 20.21], [6.93, 9.01, 20.35], [3.15, 5.07, 20.39], [4.71, 2.24, 20.56], [6.4, 5.84, 20.68], [2.82, 0.82, 20.99], [1.85, 5.81, 20.97], [6.51, 0.68, 21.16], [0.3, 7.98, 21.27], [4.27, 4.54, 21.48], [3.16, 7.96, 22.4], [7.16, 4.65, 22.66], [0.94, 2.23, 22.74], [5.61, 6.76, 22.85], [4.73, 2.17, 22.98], [1.25, 6.72, 23.35], [2.85, 0.72, 23.35], [4.37, 7.58, 23.46], [0.59, 3.62, 23.54], [6.61, 0.76, 23.75], [4.82, 4.39, 23.78], [1.07, 9.11, 24.2], [1.95, 4.42, 23.87], [4.75, 9.05, 24.02], [3.63, 6.55, 24.49], [7.02, 3.12, 24.69], [3.18, 5.74, 46.53], [1.0, 6.61, 47.19], [7.33, 5.89, 45.1], [7.38, 3.37, 44.93], [3.55, 5.9, 42.87], [1.11, 6.59, 42.96], [7.36, 5.89, 40.86], [7.41, 3.37, 40.86], [3.61, 5.89, 38.8], [1.16, 6.59, 38.79], [7.36, 5.89, 36.73], [7.41, 3.37, 36.73], [3.61, 5.89, 34.66], [1.16, 6.59, 34.66], [7.36, 5.89, 32.59], [7.41, 3.37, 32.59], [3.55, 5.88, 30.58], [1.13, 6.66, 30.53], [7.2, 5.95, 28.58], [0.12, 3.46, 28.72], [3.13, 5.81, 26.62], [0.72, 6.38, 26.31], [0.68, 8.97, 46.53], [6.0, 0.16, 47.19], [4.83, 9.11, 45.1], [4.88, 6.6, 44.93], [1.05, 9.12, 42.87], [6.11, 0.14, 42.96], [4.86, 9.12, 40.86], [4.91, 6.59, 40.86], [1.11, 9.12, 38.8], [6.16, 0.14, 38.79], [4.86, 9.12, 36.73], [4.91, 6.59, 36.73], [1.11, 9.12, 34.66], [6.16, 0.14, 34.66], [4.86, 9.12, 32.59], [4.91, 6.59, 32.59], [1.12, 9.19, 30.5], [6.15, 0.1, 30.52], [4.81, 9.09, 28.47], [4.74, 6.56, 28.43], [0.91, 8.87, 26.49], [6.19, 0.32, 26.62], [5.68, 2.51, 46.53], [3.5, 3.39, 47.19], [2.33, 2.66, 45.1], [2.38, 0.15, 44.93], [6.05, 2.67, 42.87], [3.61, 3.37, 42.96], [2.36, 2.66, 40.86], [2.41, 0.14, 40.86], [6.11, 2.66, 38.8], [3.66, 3.37, 38.79], [2.36, 2.66, 36.73], [2.41, 0.14, 36.73], [6.11, 2.66, 34.66], [3.66, 3.37, 34.66], [2.36, 2.66, 32.59], [2.41, 0.14, 32.59], [6.11, 2.61, 30.58], [3.69, 3.35, 30.52], [2.51, 2.61, 28.4], [2.37, 0.09, 28.34], [6.24, 2.81, 26.83], [3.8, 3.34, 26.33]], "relaxed_positions_A": [[0.63, 5.78, 6.57], [3.93, 2.33, 6.84], [2.77, 9.48, 7.0], [5.67, 4.46, 7.12], [6.58, 9.47, 7.22], [2.7, 4.43, 7.41], [0.91, 8.07, 7.49], [6.99, 5.23, 7.61], [3.11, 1.22, 7.7], [4.74, 8.19, 7.9], [6.19, 2.09, 7.89], [2.89, 6.65, 8.19], [1.83, 2.0, 8.31], [6.57, 6.59, 8.46], [0.35, 4.16, 8.52], [4.26, 0.77, 8.82], [3.22, 4.27, 9.69], [7.19, 0.87, 9.99], [0.99, 8.15, 9.99], [5.61, 2.99, 10.16], [4.7, 7.98, 10.25], [1.1, 2.95, 10.5], [2.81, 6.58, 10.63], [4.33, 3.73, 10.78], [0.56, 9.49, 10.85], [6.57, 6.62, 10.99], [4.9, 0.58, 11.13], [0.97, 5.25, 11.4], [1.84, 0.55, 11.49], [4.74, 5.08, 11.62], [3.47, 2.67, 11.68], [6.97, 8.92, 11.94], [0.53, 2.81, 12.88], [4.03, 9.06, 13.14], [2.76, 6.65, 13.21], [5.65, 1.49, 13.35], [6.55, 6.49, 13.43], [2.6, 1.5, 13.72], [0.94, 5.1, 13.83], [6.92, 2.26, 13.96], [3.17, 8.0, 14.05], [4.69, 5.16, 14.18], [6.35, 8.77, 14.29], [2.8, 3.77, 14.58], [1.89, 8.77, 14.66], [6.51, 3.61, 14.8], [0.28, 1.21, 14.87], [4.28, 7.45, 15.13], [3.22, 1.35, 16.07], [7.22, 7.59, 16.32], [0.99, 5.19, 16.39], [5.61, 0.03, 16.53], [4.7, 5.03, 16.61], [1.15, 0.03, 16.9], [2.82, 3.64, 17.01], [4.34, 0.79, 17.15], [0.58, 6.54, 17.23], [6.57, 3.7, 17.37], [4.91, 7.3, 17.48], [0.95, 2.31, 17.77], [1.86, 7.31, 17.85], [4.74, 2.14, 17.98], [3.47, 9.42, 18.05], [6.97, 5.98, 18.31], [0.53, 9.56, 19.25], [4.01, 6.13, 19.5], [2.77, 3.71, 19.57], [5.67, 8.23, 19.74], [6.56, 3.55, 19.79], [2.58, 8.22, 20.08], [0.94, 2.17, 20.2], [6.93, 9.01, 20.35], [3.14, 5.08, 20.4], [4.7, 2.25, 20.54], [6.39, 5.85, 20.68], [2.83, 0.82, 20.99], [1.84, 5.82, 20.98], [6.51, 0.69, 21.18], [0.3, 7.99, 21.28], [4.26, 4.54, 21.48], [3.17, 7.96, 22.42], [7.17, 4.65, 22.68], [0.96, 2.24, 22.74], [5.63, 6.76, 22.88], [4.72, 2.17, 22.98], [1.26, 6.73, 23.34], [2.85, 0.7, 23.33], [4.39, 7.58, 23.48], [0.6, 3.63, 23.56], [6.61, 0.78, 23.74], [4.82, 4.39, 23.77], [1.06, 9.12, 24.21], [1.96, 4.43, 23.9], [4.76, 9.05, 24.04], [3.63, 6.56, 24.51], [7.03, 3.11, 24.71], [3.17, 5.76, 46.56], [0.98, 6.63, 47.22], [7.32, 5.9, 45.13], [7.36, 3.39, 44.96], [3.54, 5.91, 42.9], [1.1, 6.61, 42.99], [7.35, 5.9, 40.9], [7.4, 3.38, 40.89], [3.6, 5.9, 38.83], [1.15, 6.61, 38.83], [7.35, 5.9, 36.76], [7.4, 3.38, 36.76], [3.6, 5.9, 34.69], [1.15, 6.61, 34.69], [7.35, 5.9, 32.63], [7.4, 3.38, 32.63], [3.55, 5.9, 30.59], [1.12, 6.68, 30.58], [7.19, 5.98, 28.61], [0.13, 3.49, 28.77], [3.13, 5.8, 26.6], [0.72, 6.4, 26.35], [0.67, 8.98, 46.56], [5.98, 0.17, 47.22], [4.82, 9.13, 45.13], [4.86, 6.62, 44.96], [1.04, 9.14, 42.9], [6.1, 0.15, 42.99], [4.85, 9.13, 40.9], [4.9, 6.61, 40.89], [1.1, 9.13, 38.83], [6.15, 0.15, 38.83], [4.85, 9.13, 36.76], [4.9, 6.61, 36.76], [1.1, 9.13, 34.69], [6.15, 0.15, 34.69], [4.85, 9.13, 32.63], [4.9, 6.61, 32.63], [1.12, 9.21, 30.52], [6.13, 0.11, 30.56], [4.81, 9.11, 28.49], [4.73, 6.58, 28.44], [0.92, 8.89, 26.48], [6.21, 0.34, 26.65], [5.67, 2.53, 46.56], [3.48, 3.4, 47.22], [2.32, 2.68, 45.13], [2.36, 0.16, 44.96], [6.04, 2.68, 42.9], [3.6, 3.38, 42.99], [2.35, 2.68, 40.9], [2.4, 0.15, 40.89], [6.1, 2.68, 38.83], [3.65, 3.38, 38.83], [2.35, 2.68, 36.76], [2.4, 0.15, 36.76], [6.1, 2.68, 34.69], [3.65, 3.38, 34.69], [2.35, 2.68, 32.63], [2.4, 0.15, 32.63], [6.1, 2.62, 30.6], [3.68, 3.36, 30.57], [2.51, 2.64, 28.43], [2.37, 0.12, 28.36], [6.28, 2.83, 26.84], [3.83, 3.35, 26.38]], "largest_force_eV_per_A": 0.009}, "run_times": ["structure search with the learned potential PET-MAD and D3 (162 atoms): 412 s on 16 vCPUs (AMD EPYC).", "r²SCAN+rVV10 potentials and edges of a bulk crystal in our DFT code, 2 runs (2 to 32 atoms): 13 to 19 s each on 16 vCPUs (Intel Xeon).", "HSE06 band edges of a bulk crystal in our DFT code (32 atoms): 12 s on 60 vCPUs (AMD EPYC).", "HSE06 band edges of a bulk crystal in our DFT code (2 atoms): 7 s on 16 vCPUs (Intel Xeon).", "r²SCAN+rVV10 relaxation of a slab in our DFT code, 3 runs (66 to 162 atoms): 48 to 369 s each on 16 vCPUs (AMD EPYC, Intel Xeon).", "r²SCAN+rVV10 single point of a slab in our DFT code, 3 runs (66 to 162 atoms): 45 to 201 s each on 16 vCPUs (Intel Xeon)."]}